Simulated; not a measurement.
{"material": "I-42m Cu₂ZnSiTe₄(001) on I4mm Pb₂ZrTiO₆(110) [perovskite (100)]", "family": "junctions of semiconductors and insulators", "design": {"substrate": "Pb2ZrTiO6", "film": "Cu2ZnSiTe4", "fit": 1}, "method": "One abrupt interface between two stoichiometric slabs in vacuum, at 0 K, with the film strained to the substrate. Indices are on the axes of each space group's standard setting. Each crystal was relaxed beforehand in r²SCAN+rVV10 in VASP. The learned potential PET-MAD ranked its faces and endings, and with D3 chose the arrangement, and but for magnetic metals and some other magnets set the film's thinning and inner displacements and each slab's far face, which DFT holds as they are. r²SCAN+rVV10 in our DFT code (PAW, 480 eV, dipole correction) relaxed up to 6 Å on each side of the interface, and the same atoms of each slab alone, for up to three pairs of endings. The values are those of the pair with the highest work of separation less the cost of its two cuts, which is the potential's less what the bare slabs gain in DFT. Band edges are those of the unstrained bulk crystals in HSE06, plus any spin–orbit shift, lined up by the atoms' potentials in each slab's middle, and followed to the interface along any field there. The spin–orbit shifts of Pb₂ZrTiO₆ are HSE06's own, on that build. They're how far the whole zone's edges move, against the mean potential, when the coupling is turned on. The spin–orbit shifts of Cu₂ZnSiTe₄ are from r²SCAN in VASP.", "check_against_measurements": {"summary": "The valence offsets were compared with published measurements on 103 pairs, whatever face was measured, and the conduction offsets on 40, many of them derived from measured gaps. They were 0.91 and 0.93 eV off (root mean square). Half of the valence offsets were within 0.38 eV, but 19 missed by over 1 eV, and the worst by 3.9 eV. Sorted afterwards, those with a face that is said to be made neutral by a partly filled plane, or with a warning of a field, did no better than predicting no change, and those with a gap of over 6 eV were about 1.2 eV off. The work and the dipole are unchecked. About a fifth of the library was added after this comparison: most of its magnets, ordered alloys and semimetals, every crystal of over 24 atoms, and those with Pr, Nd or a noble gas.", "properties": {"valence offset": {"bar": "missed, with a mean error in a change of 0.92 eV, against a bar of 0.35 and 1.76 for predicting no change", "least_change_taken_as_resolved": "0.95 eV"}, "conduction offset": {"bar": "missed, with a mean error in a change of 0.70 eV, against a bar of 0.35 and 1.42 for predicting no change", "least_change_taken_as_resolved": "0.95 eV"}}}, "known_limit": "Our DFT code often warns that a k-mesh, which is shifted off Γ, lacks the crystal's symmetry. For 107 bulk crystals with that warning, the HSE06 gaps were within 0.1 eV of VASP's. Its effect on the slabs is untested.", "warnings": ["Pb₂ZrTiO₆ is a small ordered cell, which stands for a crystal whose mixed atoms are usually disordered. Its gap and band edges may differ from a random one's by a few tenths of an eV.", "Nothing tests how far the two crystals would react in time, or whether this interface could be grown. Other faces, endings or oxygen contents can give very different values."], "caution": "Some of these results are doubtful; see the notes after them.", "substrate": {"formula": "Pb2ZrTiO6", "space_group": "I4mm", "lattice_lengths_A": [5.683, 5.683, 8.287], "face": "(110)", "cells_in_the_ending": 1, "outer_planes_before_relaxing": "ZrTiO₄, Pb₂O₂ at 2.0 Å", "on_the_relaxed_bare_face": "each element's outermost atom lies at a depth of 0.0 Å for O, 0.1 Å for Zr, 0.2 Å for Ti and 1.7 Å for Pb", "hse06_gap_eV": 3.11, "r2scan_rvv10_gap_without_spin_orbit_coupling_eV": 2.58, "spin_orbit_coupling_included": true, "bare_ionisation_energy_eV": 5.81, "bare_electron_affinity_eV": 2.7}, "film": {"formula": "Cu2ZnSiTe4", "space_group": "I-42m", "lattice_lengths_A": [5.952, 5.952, 11.845], "face": "(001)", "cells_in_the_ending": 1, "outer_planes_before_relaxing": "Cu, Te₂ at 1.4 Å, ZnSi at 3.0 Å (the cut goes through a plane of Cu₂, and leaves it partly filled, with Cu)", "on_the_relaxed_bare_face": "each element's outermost atom lies at a depth of 0.0 Å for Cu, 0.3 Å for Te, 1.8 Å for Zn and 1.9 Å for Si", "note": "The lattice lengths are the unstrained crystal's, and the bare levels the strained film's.", "hse06_gap_eV": 0.88, "r2scan_rvv10_gap_without_spin_orbit_coupling_eV": 0.5, "spin_orbit_coupling_included": true, "bare_ionisation_energy_eV": 4.61, "bare_electron_affinity_eV": 3.73}, "fit": "1 cell of Cu₂ZnSiTe₄(001) on 1 of Pb₂ZrTiO₆(110), with [100] along [1-11], in 33.3 Å² and 82 atoms; the film is strained by −1.6% and −4.5% in the plane and +3.7% along its normal", "values": {"valence_offset_eV": 1.45, "conduction_offset_eV": -0.78, "work_of_separation_J_per_m2": 0.92, "shortest_distance_across_A": 1.92, "interface_dipole_eV": 0.24, "alignment": "straddling (type I), with the lower conduction edge in Cu₂ZnSiTe₄ and the higher valence edge in Cu₂ZnSiTe₄"}, "standard_errors": {}, "definitions": {"valence_offset_eV": "The film's valence edge less the substrate's.", "conduction_offset_eV": "The film's conduction edge less the substrate's.", "work_of_separation_J_per_m2": "The energy to part the interface into two relaxed slabs, with the film still strained.", "shortest_distance_across_A": "The shortest distance between an atom of the substrate and one of the film.", "interface_dipole_eV": "How far joining raises the film's levels against the substrate's, from where a common vacuum level puts them."}, "search": ["the learned potential PET-MAD, with D3's dispersion, relaxed 32 placings of 2 pairs of endings, and has a work of separation of 0.92 J/m² for this one", "Pb₂ZrTiO₆ ends, before relaxing and in one cell of its face, in ZrTiO₄, Pb₂O₂ at 2.0 Å", "Cu₂ZnSiTe₄ ends, before relaxing and in one cell of its face, in Cu, Te₂ at 1.4 Å, ZnSi at 3.0 Å (the cut goes through a plane of Cu₂, and leaves it partly filled, with Cu)", "Pb₂ZrTiO₆'s indices are on its ordered cell's axes, and its (110) is the (100) face of its parent perovskite"], "other_endings": ["in the same DFT with Pb₂ZrTiO₆ ending in Pb₂O₂, ZrTiO₄ at 2.1 Å, which ranks 0.23 J/m² behind: valence offset +2.04 eV, conduction offset −0.19 eV, dipole +1.05 eV and work of separation 0.69 J/m², with a bare ionisation energy of 5.60 eV for Pb₂ZrTiO₆ and Cu–O nearest across (its joined cell's furthest atom, of O, moved 0.38 Å; less sure, for a rearranged bare slab)"], "bonding": "shortest distance across 1.92 Å (Cu–O, the film's atom first); contacts within 1.17 times their covalent radii and 0.7 Å of both atoms' shortest: Cu–O 3.0 per nm² at 1.92 Å, Te–Zr 3.0 per nm² at 3.15 Å, Te–Ti 3.0 per nm² at 3.23 Å", "structure": {"cell_A": [[5.772, 0.0, 0.0], [-0.177, 5.769, 0.0], [0.0, 0.0, 56.0]], "symbols": "O Pb Pb O Zr Ti O O O O O Pb Pb O Zr Ti O O O O O Pb Pb O Zr Ti O O O O O Pb Pb O Zr Ti O O O O O Pb Pb O Zr Ti O O O O Cu Te Te Zn Si Te Te Cu Cu Te Te Zn Si Te Te Cu Cu Te Te Zn Si Te Te Cu Cu Te Te Zn Si Te Te Cu", "substrate_atoms": 50, "positions_from_the_learned_potential_A": [[4.8, 1.56, 6.55], [4.1, 3.86, 6.65], [1.29, 1.42, 6.58], [1.71, 3.7, 6.68], [4.5, 1.13, 8.54], [1.47, 4.09, 8.5], [3.43, 2.86, 8.6], [-0.03, 5.16, 8.44], [2.82, 5.53, 8.47], [0.63, 2.26, 8.65], [1.75, 3.92, 10.51], [1.43, 1.33, 10.66], [4.19, 4.09, 10.61], [4.72, 1.11, 10.63], [1.51, 4.14, 12.59], [4.49, 1.24, 12.59], [0.11, 5.5, 12.59], [3.18, 2.52, 12.59], [0.28, 2.45, 12.59], [3.16, 5.42, 12.59], [4.69, 1.05, 14.54], [4.25, 4.28, 14.6], [1.45, 1.39, 14.6], [1.72, 3.93, 14.66], [4.48, 1.25, 16.61], [1.52, 4.12, 16.61], [3.08, 2.61, 16.61], [0.2, 5.4, 16.61], [3.07, 5.33, 16.61], [0.36, 2.53, 16.61], [1.72, 3.93, 18.56], [1.45, 1.39, 18.62], [4.25, 4.28, 18.62], [4.69, 1.05, 18.68], [1.53, 4.12, 20.61], [4.48, 1.27, 20.62], [0.1, 5.47, 20.69], [3.2, 2.53, 20.58], [0.27, 2.44, 20.58], [3.15, 5.43, 20.64], [4.66, 1.14, 22.61], [4.39, 4.33, 22.69], [1.46, 1.34, 22.76], [1.67, 3.88, 22.68], [4.42, 1.26, 24.63], [1.56, 4.17, 24.48], [3.03, 2.61, 24.66], [0.23, 5.43, 24.48], [3.03, 5.36, 24.51], [0.26, 2.62, 24.63], [3.06, 5.57, 49.45], [1.61, 1.53, 49.28], [4.7, 3.86, 49.29], [0.19, 5.57, 47.72], [3.16, 2.69, 47.65], [1.72, 4.11, 46.1], [4.61, 1.26, 46.11], [0.27, 2.69, 44.57], [3.07, 5.57, 44.57], [4.59, 4.16, 43.11], [1.73, 1.21, 43.12], [3.17, 2.68, 41.51], [0.19, 5.57, 41.52], [4.7, 1.2, 39.96], [1.64, 4.17, 39.96], [3.07, 5.57, 38.43], [0.28, 2.69, 38.43], [1.79, 1.28, 36.97], [4.53, 4.09, 36.98], [0.19, 5.57, 35.37], [3.17, 2.68, 35.37], [1.72, 4.08, 33.82], [4.61, 1.28, 33.82], [0.27, 2.69, 32.28], [3.07, 5.57, 32.29], [4.6, 4.16, 30.84], [1.71, 1.21, 30.82], [3.13, 2.71, 29.24], [0.21, 5.53, 29.22], [4.6, 1.12, 27.75], [1.8, 4.33, 27.68], [0.34, 2.69, 26.55]], "relaxed_positions_A": [[4.8, 1.56, 6.55], [4.1, 3.86, 6.65], [1.29, 1.42, 6.58], [1.71, 3.7, 6.68], [4.5, 1.13, 8.54], [1.47, 4.09, 8.5], [3.43, 2.86, 8.6], [-0.03, 5.16, 8.44], [2.82, 5.53, 8.47], [0.63, 2.26, 8.65], [1.75, 3.92, 10.51], [1.43, 1.33, 10.66], [4.19, 4.09, 10.61], [4.72, 1.11, 10.63], [1.51, 4.14, 12.59], [4.49, 1.24, 12.59], [0.11, 5.5, 12.59], [3.18, 2.52, 12.59], [0.28, 2.45, 12.59], [3.16, 5.42, 12.59], [4.69, 1.05, 14.54], [4.25, 4.28, 14.6], [1.45, 1.39, 14.6], [1.72, 3.93, 14.66], [4.48, 1.25, 16.61], [1.52, 4.12, 16.61], [3.08, 2.61, 16.61], [0.2, 5.4, 16.61], [3.07, 5.33, 16.61], [0.36, 2.53, 16.61], [1.72, 3.93, 18.56], [1.45, 1.39, 18.62], [4.25, 4.28, 18.62], [4.69, 1.05, 18.68], [1.53, 4.13, 20.61], [4.48, 1.27, 20.62], [0.11, 5.49, 20.72], [3.18, 2.53, 20.57], [0.27, 2.45, 20.56], [3.15, 5.44, 20.64], [4.67, 1.18, 22.61], [4.37, 4.3, 22.72], [1.42, 1.3, 22.71], [1.66, 3.86, 22.67], [4.41, 1.27, 24.62], [1.55, 4.16, 24.48], [3.03, 2.62, 24.73], [0.2, 5.42, 24.47], [3.0, 5.39, 24.48], [0.28, 2.61, 24.66], [3.06, 5.58, 49.47], [1.61, 1.54, 49.3], [4.71, 3.86, 49.31], [0.19, 5.57, 47.74], [3.17, 2.69, 47.67], [1.73, 4.11, 46.12], [4.61, 1.27, 46.12], [0.28, 2.69, 44.59], [3.08, 5.58, 44.59], [4.6, 4.17, 43.13], [1.74, 1.21, 43.14], [3.17, 2.68, 41.53], [0.2, 5.57, 41.53], [4.71, 1.2, 39.98], [1.64, 4.17, 39.98], [3.08, 5.58, 38.44], [0.28, 2.69, 38.45], [1.8, 1.28, 36.99], [4.54, 4.1, 36.99], [0.2, 5.57, 35.38], [3.17, 2.69, 35.39], [1.73, 4.09, 33.83], [4.62, 1.29, 33.83], [0.28, 2.69, 32.3], [3.08, 5.58, 32.3], [4.6, 4.16, 30.87], [1.73, 1.22, 30.86], [3.14, 2.71, 29.25], [0.22, 5.54, 29.27], [4.62, 1.12, 27.77], [1.79, 4.35, 27.69], [0.37, 2.67, 26.57]], "largest_force_eV_per_A": 0.073}, "notes_on_the_results": {"warnings": ["Cu₂ZnSiTe₄'s bare levels, and so the dipole, are those of its partly filled plane, and may be far from a real surface's. So may the line-up, where the crystals hardly bond.", "Alone, the slab of Cu₂ZnSiTe₄ has rearranged, moving an atom of Cu by 1.2 Å. Its bare levels are that slab's, and the work is measured against it.", "The comparison with measurements had no search of the whole zone, and took every spin–orbit shift from r²SCAN, so it doesn't test how the edges of Pb₂ZrTiO₆ are found here."]}, "run_times": ["structure search with the learned potential PET-MAD and D3 (82 atoms): 253 s on 16 vCPUs (AMD EPYC).", "r²SCAN+rVV10 potentials and edges of a bulk crystal in our DFT code, 2 runs (8 to 10 atoms): 7 to 8 s each on 16 vCPUs (AMD EPYC).", "HSE06 band edges of a bulk crystal in our DFT code, 2 runs (8 to 10 atoms): 17 to 39 s each on 16 vCPUs (AMD EPYC, Intel Xeon).", "r²SCAN+rVV10 relaxation of a slab in our DFT code, 5 runs (32 to 82 atoms): 67 to 545 s each on 16 vCPUs (Intel Xeon).", "r²SCAN+rVV10 single point of a slab in our DFT code, 5 runs (32 to 82 atoms): 22 to 270 s each on 16 vCPUs (Intel Xeon).", "HSE06 band edges of Pb₂ZrTiO₆, at listed points and over the zone, in our DFT code (10 atoms): 21 s on 16 vCPUs (AMD EPYC).", "HSE06 band edges of Pb₂ZrTiO₆ over the zone, without and with spin–orbit coupling, each started from r²SCAN, in our DFT code (10 atoms): 351 s on 16 vCPUs (Intel Xeon).", "HSE06 band edges of Cu₂ZnSiTe₄, at listed points and over the zone, in our DFT code (8 atoms): 28 s on 16 vCPUs (AMD EPYC)."]}